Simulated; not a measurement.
{"material": "I4₁/amd Sn(110) on P-3m1 PtS₂(0001)", "family": "metals on semiconductors and insulators", "design": {"substrate": "PtS2", "film": "Sn", "fit": 1}, "method": "One abrupt interface between two stoichiometric slabs in vacuum, at 0 K, with the film strained to the substrate. Indices are on the axes of each space group's standard setting. Each crystal was relaxed beforehand in r²SCAN+rVV10 in VASP. The learned potential PET-MAD ranked its faces and endings, and with D3 chose the arrangement, and but for magnetic metals and some other magnets set the film's thinning and inner displacements and each slab's far face, which DFT holds as they are. r²SCAN+rVV10 in our DFT code (PAW, 480 eV, dipole correction) relaxed up to 6 Å on each side of the interface, and the same atoms of each slab alone, for up to three pairs of endings. The values are those of the pair with the highest work of separation less the cost of its two cuts, which is the potential's less what the bare slabs gain in DFT. Band edges are those of the unstrained bulk crystals in HSE06, plus any spin–orbit shift from r²SCAN in VASP, lined up by the atoms' potentials in each slab's middle, and followed to the interface along any field there.", "check_against_measurements": {"summary": "The barriers were compared with published measurements on 249 pairs, whatever face was measured and with a pair's two barriers related by its measured gap, and were 0.45 eV off for electrons and 0.53 for holes (root mean square), with the largest misses on wide gaps. Their differences between two substrates under one metal beat predicting none, though for electrons only narrowly without the gaps of over 5 eV, but those between two metals on one substrate didn't: they were 0.44 eV off against 0.38, though 70% of those measured at 0.2 eV or more had the right sign. The works were compared with those of 62 pairs, mostly from liquid drops on ceramics or glass and then raised by 28% (the median by which the solid metals' calculated surface energies exceed their liquids' measured surface tensions), and were 0.76 J/m² too high on average, most of all on nitrides, SiC and diamond, and their differences were worse than predicting none (1.04 against 0.54 J/m²). The dipole is unchecked. Where two metals' barriers were calculated to differ by 0.65 eV or more, the measured difference was typically a third of that, so a ranking of metals is the calculation's, and may not hold in real contacts. The 25 electron barriers that were calculated at 0.6 eV or less, with 1.5 eV or more for holes, were 0.5 eV too low on average. About a fifth of the library was added after this comparison: most of its magnets, ordered alloys and semimetals, every crystal of over 24 atoms, and those with Pr, Nd or a noble gas. Eleven electron barriers with those metals, seven of them Cr's, were then 0.77 eV off, or 0.43 without Cr on BN, which was 2.2 eV too low. Three more were stopped unfinished.", "properties": {"electron barrier": {"bar": "missed, with an error in a change of substrate of 0.63 eV, against a bar of 0.40 and 1.31 for predicting no change", "least_change_taken_as_resolved": "0.65 eV"}, "hole barrier": {"bar": "missed, with an error in a change of substrate of 0.80 eV, against a bar of 0.40 and 1.71 for predicting no change", "least_change_taken_as_resolved": "0.8 eV"}}, "failed": {"a barrier's change between two metals on one substrate": "an error of 0.44 eV, against a bar of 0.40 and 0.38 for predicting no change", "work of separation": "an error in a change of 1.04 J/m², against a bar of 0.45 and 0.54 for predicting no change"}}, "known_limit": "Against measurements of liquid metals on crystals with a gap, this method's works of separation did worse than predicting no change. They are those of ideal, clean faces, and can be many times the measured ones, above all on diamond, SiC and nitrides.", "warnings": ["Nothing tests how far the two crystals would react in time, or whether this interface could be grown. Other faces, endings or oxygen contents can give very different values."], "caution": "Some of these results are doubtful; see the notes after them.", "substrate": {"formula": "PtS2", "space_group": "P-3m1", "lattice_lengths_A": [3.556, 3.556, 5.094], "face": "(0001)", "cells_in_the_ending": 1, "outer_planes_before_relaxing": "S, Pt at 1.2 Å, S at 2.5 Å", "on_the_relaxed_bare_face": "each element's outermost atom lies at a depth of 0.0 Å for S and 1.2 Å for Pt", "hse06_gap_eV": 1.2, "r2scan_rvv10_gap_without_spin_orbit_coupling_eV": 0.73, "spin_orbit_coupling_included": true, "bare_ionisation_energy_eV": 5.98, "bare_electron_affinity_eV": 4.78}, "film": {"formula": "Sn", "space_group": "I4_1/amd", "lattice_lengths_A": [5.836, 5.836, 3.185], "face": "(110)", "cells_in_the_ending": 1, "outer_planes_before_relaxing": "Sn, Sn at 2.1 Å", "note": "The lattice lengths are the unstrained crystal's, and the bare levels the strained film's.", "bare_work_function_eV": 4.55}, "fit": "5 cells of Sn(110) on 6 of PtS₂(0001), with [1-13] along [1-100], in 65.7 Å² and 120 atoms; the film is strained by +3.7% and −3.6% in the plane and +0.4% along its normal", "values": {"electron_barrier_eV": 0.57, "hole_barrier_eV": 0.63, "work_of_separation_J_per_m2": 0.44, "shortest_distance_across_A": 2.87, "interface_dipole_eV": -0.8}, "standard_errors": {}, "definitions": {"electron_barrier_eV": "The substrate's conduction edge less the Fermi level.", "hole_barrier_eV": "The Fermi level less the substrate's valence edge.", "work_of_separation_J_per_m2": "The energy to part the interface into two relaxed slabs, with the film still strained.", "shortest_distance_across_A": "The shortest distance between an atom of the substrate and one of the film.", "interface_dipole_eV": "How far joining raises the film's levels against the substrate's, from where a common vacuum level puts them."}, "search": ["the learned potential PET-MAD, with D3's dispersion, relaxed 32 placings, and has a work of separation of 0.55 J/m² for this one", "PtS₂ ends, before relaxing and in one cell of its face, in S, Pt at 1.2 Å, S at 2.5 Å", "Sn ends, before relaxing and in one cell of its face, in Sn, Sn at 2.1 Å"], "other_endings": [], "bonding": "shortest distance across 2.87 Å (Sn–S, the film's atom first); contacts within 1.17 times their covalent radii and 0.7 Å of both atoms' shortest: none", "structure": {"cell_A": [[0.0, 6.159, 0.0], [-10.668, 0.0, 0.0], [0.0, 0.0, 50.4]], "symbols": "S Pt S S Pt S S Pt S S Pt S S Pt S S Pt S S Pt S S Pt S S Pt S S Pt S S Pt S S Pt S S Pt S S Pt S S Pt S S Pt S S Pt S S Pt S S Pt S S Pt S S Pt S S Pt S S Pt S S Pt S S Pt S S Pt S S Pt S S Pt S S Pt S S Pt S Sn Sn Sn Sn Sn Sn Sn Sn Sn Sn Sn Sn Sn Sn Sn Sn Sn Sn Sn Sn Sn Sn Sn Sn Sn Sn Sn Sn Sn Sn", "substrate_atoms": 90, "positions_from_the_learned_potential_A": [[-5.34, 1.02, 7.35], [-7.12, 6.15, 8.59], [-7.12, 2.05, 9.8], [-5.33, 1.03, 12.43], [-7.11, -0.0, 13.66], [-7.11, 2.05, 14.88], [-5.33, 1.03, 17.53], [-7.11, -0.0, 18.75], [-7.11, 2.05, 19.98], [-5.33, 1.03, 22.62], [-7.11, -0.0, 23.85], [-7.11, 2.05, 25.07], [-5.3, 1.01, 27.72], [-7.1, 6.16, 28.95], [-7.11, 2.06, 30.17], [-7.12, 4.1, 7.35], [-8.89, 3.07, 8.59], [-8.89, 5.13, 9.8], [-7.11, 4.11, 12.43], [-8.89, 3.08, 13.66], [-8.89, 5.13, 14.88], [-7.11, 4.11, 17.53], [-8.89, 3.08, 18.75], [-8.89, 5.13, 19.98], [-7.11, 4.11, 22.62], [-8.89, 3.08, 23.85], [-8.89, 5.13, 25.07], [-7.11, 4.11, 27.72], [-8.89, 3.08, 28.97], [-8.88, 5.13, 30.21], [-1.78, 1.02, 7.35], [-3.56, 6.15, 8.59], [-3.56, 2.05, 9.8], [-1.78, 1.03, 12.43], [-3.56, -0.0, 13.66], [-3.56, 2.05, 14.88], [-1.78, 1.03, 17.53], [-3.56, -0.0, 18.75], [-3.56, 2.05, 19.98], [-1.78, 1.03, 22.62], [-3.56, -0.0, 23.85], [-3.56, 2.05, 25.07], [-1.76, 1.01, 27.76], [-3.54, 6.15, 28.97], [-3.57, 2.04, 30.2], [-3.56, 4.1, 7.35], [-5.34, 3.07, 8.59], [-5.34, 5.13, 9.8], [-3.56, 4.11, 12.43], [-5.33, 3.08, 13.66], [-5.33, 5.13, 14.88], [-3.56, 4.11, 17.53], [-5.33, 3.08, 18.75], [-5.33, 5.13, 19.98], [-3.56, 4.11, 22.62], [-5.33, 3.08, 23.85], [-5.33, 5.13, 25.07], [-3.52, 4.09, 27.73], [-5.32, 3.07, 28.94], [-5.34, 5.13, 30.17], [-8.89, 1.02, 7.35], [-0.0, 6.15, 8.59], [-0.0, 2.05, 9.8], [-8.89, 1.03, 12.43], [0.0, 0.0, 13.66], [-0.0, 2.05, 14.88], [-8.89, 1.03, 17.53], [0.0, 0.0, 18.75], [-0.0, 2.05, 19.98], [-8.89, 1.03, 22.62], [0.0, 0.0, 23.85], [-0.0, 2.05, 25.07], [-8.9, 1.03, 27.75], [-0.0, 6.16, 28.99], [-10.66, 2.05, 30.24], [-0.0, 4.1, 7.35], [-1.78, 3.07, 8.59], [-1.78, 5.13, 9.8], [-0.0, 4.11, 12.43], [-1.78, 3.08, 13.66], [-1.78, 5.13, 14.88], [-0.0, 4.11, 17.53], [-1.78, 3.08, 18.75], [-1.78, 5.13, 19.98], [-0.0, 4.11, 22.62], [-1.78, 3.08, 23.85], [-1.78, 5.13, 25.07], [-0.01, 4.11, 27.76], [-1.77, 3.07, 28.99], [-1.78, 5.13, 30.24], [-3.44, 5.64, 43.05], [-1.31, 0.1, 41.08], [-2.37, 4.41, 38.9], [-2.52, 1.72, 36.9], [-3.28, 5.85, 34.79], [-1.41, 0.84, 32.76], [-5.57, 1.94, 43.05], [-3.44, 2.57, 41.08], [-4.51, 0.71, 38.9], [-4.65, 4.22, 36.88], [-5.43, 2.22, 34.75], [-3.5, 3.4, 32.79], [-9.84, 0.71, 43.05], [-7.71, 1.34, 41.08], [-8.78, 5.64, 38.9], [-8.91, 2.93, 36.85], [-9.79, 0.81, 34.77], [-7.86, 2.01, 32.83], [-7.7, 4.4, 43.05], [-5.57, 5.03, 41.08], [-6.64, 3.18, 38.9], [-6.78, 0.49, 36.83], [-7.62, 4.57, 34.7], [-5.68, 5.87, 32.87], [-1.3, 3.17, 43.05], [-9.84, 3.8, 41.08], [-0.24, 1.95, 38.9], [-0.39, 5.38, 36.9], [-1.21, 3.3, 34.8], [-9.98, 4.45, 32.75]], "relaxed_positions_A": [[-5.34, 1.02, 7.35], [-7.12, 6.15, 8.59], [-7.12, 2.05, 9.8], [-5.33, 1.03, 12.43], [-7.11, 0.0, 13.66], [-7.11, 2.05, 14.88], [-5.33, 1.03, 17.53], [-7.11, 0.0, 18.75], [-7.11, 2.05, 19.98], [-5.33, 1.03, 22.62], [-7.11, 0.0, 23.85], [-7.11, 2.05, 25.07], [-5.28, 1.0, 27.67], [-7.09, 6.15, 28.9], [-7.08, 2.05, 30.13], [-7.12, 4.1, 7.35], [-8.89, 3.07, 8.59], [-8.89, 5.13, 9.8], [-7.11, 4.11, 12.43], [-8.89, 3.08, 13.66], [-8.89, 5.13, 14.88], [-7.11, 4.11, 17.53], [-8.89, 3.08, 18.75], [-8.89, 5.13, 19.98], [-7.11, 4.11, 22.62], [-8.89, 3.08, 23.85], [-8.89, 5.13, 25.07], [-7.1, 4.1, 27.68], [-8.88, 3.07, 28.95], [-8.85, 5.12, 30.2], [-1.78, 1.02, 7.35], [-3.56, 6.15, 8.59], [-3.56, 2.05, 9.8], [-1.78, 1.03, 12.43], [-3.56, 0.0, 13.66], [-3.56, 2.05, 14.88], [-1.78, 1.03, 17.53], [-3.56, 0.0, 18.75], [-3.56, 2.05, 19.98], [-1.78, 1.03, 22.62], [-3.56, 0.0, 23.85], [-3.56, 2.05, 25.07], [-1.74, 1.0, 27.75], [-3.52, 6.14, 28.94], [-3.57, 2.03, 30.18], [-3.56, 4.1, 7.35], [-5.34, 3.07, 8.59], [-5.34, 5.13, 9.8], [-3.56, 4.11, 12.43], [-5.33, 3.08, 13.66], [-5.33, 5.13, 14.88], [-3.56, 4.11, 17.53], [-5.33, 3.08, 18.75], [-5.33, 5.13, 19.98], [-3.56, 4.11, 22.62], [-5.33, 3.08, 23.85], [-5.33, 5.13, 25.07], [-3.49, 4.08, 27.71], [-5.3, 3.06, 28.88], [-5.33, 5.11, 30.13], [-8.89, 1.02, 7.35], [-0.0, 6.15, 8.59], [-0.0, 2.05, 9.8], [-8.89, 1.03, 12.43], [0.0, 0.0, 13.66], [0.0, 2.05, 14.88], [-8.89, 1.03, 17.53], [0.0, 0.0, 18.75], [0.0, 2.05, 19.98], [-8.89, 1.03, 22.62], [0.0, 0.0, 23.85], [0.0, 2.05, 25.07], [-8.9, 1.02, 27.72], [0.02, 6.14, 28.99], [-10.64, 2.04, 30.25], [-0.0, 4.1, 7.35], [-1.78, 3.07, 8.59], [-1.78, 5.13, 9.8], [0.0, 4.11, 12.43], [-1.78, 3.08, 13.66], [-1.78, 5.13, 14.88], [0.0, 4.11, 17.53], [-1.78, 3.08, 18.75], [-1.78, 5.13, 19.98], [0.0, 4.11, 22.62], [-1.78, 3.08, 23.85], [-1.78, 5.13, 25.07], [0.0, 4.09, 27.76], [-1.75, 3.06, 28.99], [-1.77, 5.12, 30.25], [-3.48, 5.69, 43.15], [-1.35, 0.16, 41.18], [-2.42, 4.46, 39.01], [-2.54, 1.72, 36.98], [-3.36, 5.9, 34.8], [-1.46, 0.87, 32.74], [-5.61, 1.99, 43.15], [-3.48, 2.62, 41.18], [-4.55, 0.76, 39.01], [-4.68, 4.23, 36.96], [-5.49, 2.26, 34.74], [-3.52, 3.45, 32.8], [-9.88, 0.76, 43.15], [-7.75, 1.39, 41.18], [-8.82, 5.69, 39.01], [-8.94, 2.95, 36.93], [-9.88, 0.82, 34.76], [-7.94, 2.04, 32.87], [-7.74, 4.45, 43.15], [-5.61, 5.08, 41.18], [-6.68, 3.23, 39.01], [-6.8, 0.52, 36.92], [-7.68, 4.59, 34.71], [-5.74, 5.92, 32.89], [-1.34, 3.22, 43.15], [-9.88, 3.85, 41.18], [-0.28, 2.0, 39.01], [-0.42, 5.41, 36.98], [-1.27, 3.34, 34.83], [-10.04, 4.42, 32.76]], "largest_force_eV_per_A": 0.017}, "notes_on_the_results": {"warnings": ["In the joined cell, through much of the slab of Sn, some distances between neighbours have changed by about 0.3 Å beyond any strain, so it may no longer have the structure that is named."]}, "run_times": ["structure search with the learned potential PET-MAD and D3 (120 atoms): 126 s on 16 vCPUs (Intel Xeon).", "r²SCAN+rVV10 potentials and edges of a bulk crystal in our DFT code (3 atoms): 4 s on 16 vCPUs (AMD EPYC).", "HSE06 band edges of a bulk crystal in our DFT code (3 atoms): 6 s on 16 vCPUs (Intel Xeon).", "r²SCAN+rVV10 relaxation of a slab in our DFT code, 3 runs (30 to 120 atoms): 29 to 776 s each on 16 vCPUs (AMD EPYC, Intel Xeon).", "r²SCAN+rVV10 single point of a slab in our DFT code, 3 runs (30 to 120 atoms): 39 to 709 s each on 16 vCPUs (Intel Xeon)."]}